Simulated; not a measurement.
{"subject": "Segregation of Ti to the Σ5 (310)[001] symmetric tilt boundary of W (bcc)", "series": ["Guests at the Σ5 (310)[001] symmetric tilt boundary of W (bcc), in which the guest changes", "Ti at the grain boundaries of W (bcc), in which the boundary changes", "Ti at the Σ5 (310)[001] symmetric tilt boundary of bcc metals, in which the host changes"], "method": "Plane-wave PAW r²SCAN, at a cutoff of 360 eV, with no spin–orbit coupling, zero-point energy or entropy. The periodic cell has 130 sites and one guest for every 0.79 nm² of the boundary, 9.4 Å from its images. Its size is fixed, and its second boundary, whose atoms are held, is 13.3 Å away. The learned potential PET-MAD proposed forms at the boundary from 19 starts. r²SCAN relaxed 4 of those forms, mostly the likeliest to be lowest. The perfect crystal, in a cell of 128 sites, was searched likewise. The starts had the guest both on sites and in holes, and an atom that it replaces goes to the perfect crystal. A guest beside a vacancy wasn't tried, and a large one may lie lower there. Relaxations ran to 0.015 eV/Å, looser than the program's default, on 5 k-points with a Gaussian smearing of 0.25 eV. Each energy is a single point on 26 k-points, at a smearing of 0.15 eV, with a search for lower electronic states, extrapolated to no smearing. In those the program solves a few k-points and interpolates to the rest, which isn't its default, and the search's trials take a coarser mesh. The other cells' meshes are about as dense. The other methods are such single points on r²SCAN's lowest structures, scaled to their own volume of W: PBEsol (330 eV, lengths × 0.9952) and RPBE (330 eV, lengths × 1.0091). Neighbours are an element's atoms up to 1.25 times as far as its nearest. A segregation energy is a form's energy less that of the guest's lowest form in the perfect crystal, so a negative one means that the boundary binds it. Whether the guest would dissolve or precipitate isn't tested.", "known_errors": "In our tests on 14 cases in metals, twice the area moved the lowest segregation energy by 0.04 eV on average (6% of the mean size, and at most 0.20 eV), and the change in the work of separation by 0.05 eV on average (5% of the mean size, and at most 0.39 eV). Harder searches on other potentials found a form over 0.05 eV lower, in the bulk or at the boundary, in none of 40 random cases, and on the faces in 1 of 40.", "lab_check": "This sort missed its lab check, of segregation energies in metals. Differences between guests' enthalpies in one metal were off by 0.43 eV, or 139% of their measured size. The median of three of our higher-energy boundaries stood for a polycrystal. Ours is the lowest site's energy at 0 K, while a measurement is made hot, and averages over many sites.", "clean_boundary": {"method": "r²SCAN", "crystal": "bcc", "sigma": 5, "disorientation_deg": 36.87, "energy_J_m2": 2.387, "excess_volume_A": 0.31, "work_of_separation_J_m2": 5.77, "roomiest_hole_radius_A": 2.23, "roomiest_hole_radius_in_the_bulk_A": 1.77, "repeat_in_coincidence_cells": 1, "found_by": "A search of 2,115 trials on interatomic potentials, ranked by the learned PET-MAD, varied the grains' slide, the boundary's number of atoms and its repeat, at the crystal's composition. r²SCAN relaxed the lowest candidates, and this is the lowest of those that ended soundly, or the simplest that ties with it."}, "in_the_perfect_crystal": [{"form": "in place of W", "r²SCAN": {"site_without_the_guest": {"neighbours": "14 W at a mean 2.92 Å", "Voronoi_volume_A3": 15.9}, "guest_to_neighbours_A": {"W": [2.75, 2.75, 2.75, 2.75, 2.75, 2.75, 2.75, 2.75, 3.16, 3.16, 3.16, 3.16, 3.16, 3.16]}, "guest_Voronoi_volume_A3": 16.0, "largest_move_of_the_host_A": 0.01, "guest_Bader_charge_e": 1.28}}], "at_the_boundary": [{"form": "in place of W, 1.2 Å from the plane", "such_places_per_nm2": 12.6, "r²SCAN": {"site_without_the_guest": {"neighbours": "11 W at a mean 2.89 Å", "Voronoi_volume_A3": 16.9}, "guest_to_neighbours_A": {"W": [2.56, 2.68, 2.68, 2.69, 2.78, 2.8, 3.11, 3.12, 3.15, 3.17, 3.19]}, "guest_Voronoi_volume_A3": 17.1, "largest_move_of_the_host_A": 0.04, "guest_Bader_charge_e": 1.22, "segregation_energy_eV": 0.09}}, {"form": "in place of W, on the plane (the roomiest site)", "such_places_per_nm2": 6.3, "r²SCAN": {"site_without_the_guest": {"neighbours": "14 W at a mean 3.03 Å", "Voronoi_volume_A3": 18.0}, "guest_to_neighbours_A": {"W": [2.69, 2.69, 2.71, 2.71, 3.03, 3.03, 3.1, 3.11, 3.17, 3.17, 3.2, 3.2, 3.35, 3.35]}, "guest_Voronoi_volume_A3": 18.2, "largest_move_of_the_host_A": 0.03, "guest_Bader_charge_e": 1.26, "segregation_energy_eV": 0.09}}, {"form": "in place of W, 3.2 Å from the plane (the tightest site)", "such_places_per_nm2": 12.6, "r²SCAN": {"site_without_the_guest": {"neighbours": "13 W at a mean 2.90 Å", "Voronoi_volume_A3": 15.9}, "guest_to_neighbours_A": {"W": [2.66, 2.74, 2.74, 2.74, 2.75, 2.77, 2.77, 2.78, 3.14, 3.16, 3.16, 3.16, 3.19, 3.32]}, "guest_Voronoi_volume_A3": 16.0, "largest_move_of_the_host_A": 0.02, "guest_Bader_charge_e": 1.25, "segregation_energy_eV": 0.15}}, {"form": "in place of W, 2.1 Å from the plane", "such_places_per_nm2": 12.6, "r²SCAN": {"site_without_the_guest": {"neighbours": "13 W at a mean 2.92 Å", "Voronoi_volume_A3": 16.5}, "guest_to_neighbours_A": {"W": [2.7, 2.7, 2.75, 2.75, 2.77, 2.78, 2.79, 3.04, 3.13, 3.16, 3.16, 3.18, 3.19]}, "guest_Voronoi_volume_A3": 16.7, "largest_move_of_the_host_A": 0.05, "guest_Bader_charge_e": 1.22, "segregation_energy_eV": 0.26}}], "lowest_form": {"segregation_energy_eV": {"r²SCAN": 0.09, "PBEsol": 0.13, "RPBE": 0.13}, "agreement": "The methods agree on the sign. In r²SCAN, PBEsol and RPBE the guest prefers the bulk. They span 0.04 eV, or 31% of the largest."}, "cohesion": {"method": "The cell is parted at the weakest cut that was found for the clean boundary (others may be as weak) by 13 Å of vacuum, with a dipole correction, and relaxed. The change in the work of separation is the guest's energy on the faces less that in its lowest form at the boundary (Rice and Wang's measure), so a positive one strengthens it and a negative one embrittles it. This is ideal brittle parting, with no plasticity, and it matters only as far as the guest gathers there. r²SCAN relaxed 3 of the potential's forms on the faces.", "lab_check": "This sort passed its lab check, of the sign of a guest's effect on cohesion in metals. Most of those measurements are loose, and the size of the change is unchecked.", "with_the_guest_in_its_lowest_form_on_or_just_under_either_face": {"form": "in place of W, in the outermost plane of a face", "r²SCAN": {"site_without_the_guest": {"neighbours": "8 W at a mean 2.87 Å"}, "guest_to_neighbours_A": {"W": [2.69, 2.69, 2.7, 2.71, 3.08, 3.17, 3.17, 3.21]}, "largest_move_of_the_host_A": 0.05, "guest_Bader_charge_e": 1.07, "change_in_work_function_eV": -0.1, "segregation_energy_eV": -0.84}, "change_in_work_of_separation_eV_per_guest": {"r²SCAN": -0.93, "PBEsol": -0.92, "RPBE": -0.88}, "at_this_coverage": {"r²SCAN": {"J_m2": -0.19, "percent_of_the_clean_work": -3.3}}, "agreement": "The methods agree on the sign. In r²SCAN, PBEsol and RPBE it lowers the work of separation of the boundary. They span 0.05 eV, or 5% of the largest."}, "with_the_guest_left_where_that_cut_finds_it": "the same form"}, "structure": {"about": "The lowest form at the boundary, relaxed in r²SCAN, in Å, from the guest outwards. The boundary is normal to z.", "cell": [[7.922, 5.011, 0.0], [-7.922, 5.011, 0.0], [0.0, 0.0, 26.677]], "atoms": "Ti 0.00 0.00 0.00; W -0.79 0.05 2.43; W 1.50 -1.99 -0.98; W 1.49 1.05 -1.97; W 1.18 2.08 1.22; W -1.69 -1.98 -0.96; W -1.68 1.05 -1.98; W -1.98 2.08 1.19; W -0.09 -0.97 -2.97; W 3.15 0.03 -0.04; W -0.10 3.02 -0.95; W -3.19 0.04 -0.04; W -0.41 -2.95 1.18; W 2.39 0.05 2.42; W 0.87 -1.96 3.33; W 2.76 -2.93 1.19; W 3.08 -0.97 -2.99; W 3.07 3.04 -0.95; W -0.10 -3.97 -1.97; W -0.09 2.04 -3.97; W -2.29 -1.96 3.33; W -3.26 -0.98 -2.98; W 0.88 1.06 4.36; W -0.70 3.05 3.34; W -3.95 0.04 2.41; W 4.35 2.07 1.19; W -2.29 1.06 4.35; W 2.46 3.05 3.33; W 4.66 -1.98 -0.96; W 4.66 1.05 -1.97; W 1.49 -2.97 -3.98; W 1.49 0.04 -4.97; W -1.68 -2.97 -3.98; W 1.49 4.04 -2.98; W -1.67 0.04 -4.97; W -4.86 1.06 -1.97; W 3.07 2.04 -3.97; W -0.71 -0.96 5.37; W -3.26 2.04 -3.97; W 4.05 -1.97 3.34; W -0.71 -3.95 4.35; W 2.46 -0.96 5.36; W 4.05 1.06 4.35; W 5.56 0.04 2.42; W -0.09 -1.97 -5.98; W 6.31 0.02 -0.04; W -6.37 0.03 -0.04; W -3.88 -0.96 5.37; W -0.71 2.05 6.36; W 0.87 4.05 5.37; W 4.66 0.04 -4.97; W 1.49 3.04 -5.98; W -1.68 3.04 -5.98; W -4.84 0.04 -4.97; W 6.25 -0.97 -2.98; W 3.08 -1.97 -5.99; W -0.09 1.04 -6.98; W -5.46 1.06 4.35; W 0.87 -2.96 6.35; W -3.26 -1.97 -5.99; W 2.46 2.05 6.35; W -2.29 -2.96 6.36; W 0.88 0.05 7.35; W -7.12 0.04 2.42; W 3.07 1.04 -6.98; W -2.29 0.05 7.35; W -3.88 2.05 6.36; W -3.26 1.04 -6.98; W 5.63 -0.96 5.37; W 1.49 -0.96 -7.97; W 1.49 -3.97 -6.98; W -1.68 -0.96 -7.97; W 4.04 0.05 7.35; W -0.71 -1.96 8.37; W 2.46 -1.96 8.37; W -0.09 4.06 -7.97; W 0.88 3.05 8.37; W -5.46 0.05 7.35; W -2.29 3.05 8.37; W 7.83 0.04 -4.97; W 4.66 -0.95 -7.97; W 1.49 2.03 -8.98; W -1.68 2.03 -8.98; W -4.85 -0.95 -7.97; W 6.24 1.04 -6.98; W -3.88 -1.96 8.37; W -0.71 1.05 9.36; W -0.09 -2.98 -8.98; W 2.46 1.05 9.36; W 3.08 -2.98 -8.98; W -0.10 0.05 -10.00; W -3.88 1.05 9.36; W 0.88 -3.96 9.36; W 7.21 0.05 7.35; W 4.66 2.03 -8.98; W 0.87 -0.95 10.35; W 3.07 0.05 -10.00; W -3.27 0.05 -10.00; W -2.29 -0.95 10.35; W 5.63 1.05 9.36; W -0.71 4.06 10.35; W 4.04 -0.95 10.35; W 1.56 -1.96 -10.92; W -1.61 -1.96 -10.92; W -0.03 3.05 -10.92; W 0.88 2.04 11.37; W -5.46 -0.95 10.35; W -0.71 -2.97 11.37; W -2.29 2.04 11.37; W 6.24 0.05 -10.00; W -6.44 0.05 -10.00; W 2.46 -2.97 11.37; W 4.73 -1.96 -10.92; W -4.78 -1.96 -10.92; W 4.05 2.04 11.37; W 1.19 1.01 -12.15; W -1.98 1.01 -12.15; W -0.70 0.05 12.38; W 2.47 0.05 12.38; W -0.40 -4.00 -12.15; W 4.35 1.01 -12.15; W -3.87 0.05 12.38; W -5.15 1.01 -12.15; W 0.81 -1.96 13.30; W 5.64 0.05 12.38; W -2.36 -1.96 13.30; W -0.77 3.05 13.30; W 2.40 3.05 13.30; W 3.98 -1.96 13.30; W -7.04 0.05 12.38"}, "run_times": ["relaxations with the learned potential PET-MAD, which propose the guest's sites, 3 runs (128 to 130 atoms): 62 to 100 s each on 16 vCPUs (AMD EPYC, Intel Xeon).", "r²SCAN relaxation, 15 runs (128 to 131 atoms): 110 to 870 s each on 8 vCPUs (AMD EPYC, AMD EPYC 9755, Intel Xeon).", "r²SCAN single point, with a search for lower electronic states, in the DFT code, 7 runs (128 to 130 atoms): 365 to 1,940 s each on 16 vCPUs (AMD EPYC, Intel Xeon).", "PBEsol stresses of the perfect crystal, for its lattice, in the DFT code (1 atoms): 4 s on 16 vCPUs (AMD EPYC).", "PBEsol single point, with a search for lower electronic states, in the DFT code, 2 runs (128 atoms): 228 to 343 s each on 16 vCPUs (Intel Xeon).", "RPBE stresses of the perfect crystal, for its lattice, in the DFT code (1 atoms): 5 s on 16 vCPUs (AMD EPYC).", "RPBE single point, with a search for lower electronic states, in the DFT code, 2 runs (128 atoms): 114 to 209 s each on 16 vCPUs (AMD EPYC).", "PBEsol single point, with a search for lower electronic states, in the DFT code, 4 runs (130 atoms): 19 to 30 s each on one H100.", "RPBE single point, with a search for lower electronic states, in the DFT code, 4 runs (130 atoms): 20 to 33 s each on one H100.", "r²SCAN single point, with a search for lower electronic states, in the DFT code, 2 runs (130 atoms): 71 to 82 s each on one H100."]}